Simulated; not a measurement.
{"formula": "MgAlCm3S7", "space_group": "P6_3", "property": "altermagnetism and spin splitting", "method": {"name": "r²SCAN", "program": "dft", "known_error": "Its classing of a given order agreed with a second analysis for all 137 antiferromagnets in our tests, so it is as sure as the calculated order and structure."}, "notes": ["These values belong to the calculated collinear order, which may well not be the real one, and another order would have others.", "The values leave out spin–orbit coupling.", "The remaining notes are on the crystal's structure and ground state.", "Nearly all the compounds of Cm from which the hull is built are copies of like elements' compounds, so a missing competing phase is likelier than usual.", "The gap in r²SCAN is typically 20 to 30% too narrow, by our tests.", "With spin–orbit coupling a gap in r²SCAN is usually too narrow, so it needn't be nearer the real one than the gap without.", "r²SCAN can choose the wrong magnetic order, or give one to a crystal that really has none."], "caution": "The crystal's structure or ground state is in some doubt; see the notes after the results.", "values": {"is_altermagnet": false, "largest_spin_moment_within_a_sphere_μB": 6.72, "best_other_order_less_best_altermagnet_meV_per_magnetic_atom": -0.7}, "structure": {"cell": {"a": 9.871, "c": 6.186}, "sites": [["Mg", "2a", 0, 0, 0], ["Al", "2b", "1/3", "2/3", 0.1032], ["Cm", "6c", 0.1499, 0.3792, 0.681], ["S", "2b", "1/3", "2/3", 0.4643], ["S", "6c", 0.0957, 0.5743, 0.9524], ["S", "6c", 0.1001, 0.2399, 0.2601]], "relaxed_in": "r²SCAN", "starting_structure": "a guess, made by putting other elements into another crystal's structure, with its cell estimated from like compounds, by learned potentials and a fit to DFT's volumes"}, "ground_state": {"method": "r²SCAN", "program": "dft", "energy_above_hull_meV_per_atom": 4, "magnetic_order": "antiferromagnetic", "kind_of_order_is_decided_in_this_method": false}, "notes_on_the_results": {"notes": ["In the calculated order, spins are opposed in 2/3 of the Cm–Cm pairs at 4.31 Å and in 2/3 at 4.50 Å. The real crystal's pattern can be another.", "It isn't an altermagnet, since no symmetry takes one spin's atoms to the other's, though its moments cancel. Of the orders that were searched, the best altermagnet lies 0.7 meV per Cm higher. That compares the best order of each sort on the structure and k-points of the search's rougher runs, and so leaves out what each gains by relaxing.", "The remaining notes are on the crystal's structure and ground state.", "The magnetic order is undecided, since the lowest states are too close to rank with confidence."]}}